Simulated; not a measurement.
{"material": "Fd-3m YNi₂(100) on I-42m Zr₃GeO₈(001)", "family": "metals on semiconductors and insulators", "design": {"substrate": "Zr3GeO8", "film": "YNi2", "fit": 1}, "method": "One abrupt interface between two stoichiometric slabs in vacuum, at 0 K, with the film strained to the substrate. Indices are on the axes of each space group's standard setting. Each crystal was relaxed beforehand in r²SCAN+rVV10 in VASP. The learned potential PET-MAD ranked its faces and endings, and with D3 chose the arrangement, and but for magnetic metals and some other magnets set the film's thinning and inner displacements and each slab's far face, which DFT holds as they are. r²SCAN+rVV10 in our DFT code (PAW, 480 eV, dipole correction) relaxed up to 6 Å on each side of the interface, and the same atoms of each slab alone, for up to three pairs of endings. The values are those of the pair with the highest work of separation less the cost of its two cuts, which is the potential's less what the bare slabs gain in DFT. Band edges are those of the unstrained bulk crystals in HSE06, plus any spin–orbit shift from r²SCAN in VASP, lined up by the atoms' potentials in each slab's middle, and followed to the interface along any field there.", "check_against_measurements": {"summary": "The barriers were compared with published measurements on 249 pairs, whatever face was measured and with a pair's two barriers related by its measured gap, and were 0.45 eV off for electrons and 0.53 for holes (root mean square), with the largest misses on wide gaps. Their differences between two substrates under one metal beat predicting none, though for electrons only narrowly without the gaps of over 5 eV, but those between two metals on one substrate didn't: they were 0.44 eV off against 0.38, though 70% of those measured at 0.2 eV or more had the right sign. The works were compared with those of 62 pairs, mostly from liquid drops on ceramics or glass and then raised by 28% (the median by which the solid metals' calculated surface energies exceed their liquids' measured surface tensions), and were 0.76 J/m² too high on average, most of all on nitrides, SiC and diamond, and their differences were worse than predicting none (1.04 against 0.54 J/m²). The dipole is unchecked. Where two metals' barriers were calculated to differ by 0.65 eV or more, the measured difference was typically a third of that, so a ranking of metals is the calculation's, and may not hold in real contacts. The 25 electron barriers that were calculated at 0.6 eV or less, with 1.5 eV or more for holes, were 0.5 eV too low on average. About a fifth of the library was added after this comparison: most of its magnets, ordered alloys and semimetals, every crystal of over 24 atoms, and those with Pr, Nd or a noble gas. Eleven electron barriers with those metals, seven of them Cr's, were then 0.77 eV off, or 0.43 without Cr on BN, which was 2.2 eV too low. Three more were stopped unfinished.", "properties": {"electron barrier": {"bar": "missed, with an error in a change of substrate of 0.63 eV, against a bar of 0.40 and 1.31 for predicting no change", "least_change_taken_as_resolved": "0.65 eV"}, "hole barrier": {"bar": "missed, with an error in a change of substrate of 0.80 eV, against a bar of 0.40 and 1.71 for predicting no change", "least_change_taken_as_resolved": "0.8 eV"}}, "failed": {"a barrier's change between two metals on one substrate": "an error of 0.44 eV, against a bar of 0.40 and 0.38 for predicting no change", "work of separation": "an error in a change of 1.04 J/m², against a bar of 0.45 and 0.54 for predicting no change"}}, "known_limit": "Against measurements of liquid metals on crystals with a gap, this method's works of separation did worse than predicting no change. They are those of ideal, clean faces, and can be many times the measured ones, above all on diamond, SiC and nitrides. Our DFT code often warns that a k-mesh, which is shifted off Γ, lacks the crystal's symmetry. For 107 bulk crystals with that warning, the HSE06 gaps were within 0.1 eV of VASP's. Its effect on the slabs is untested.", "warnings": ["Nothing tests how far the two crystals would react in time, or whether this interface could be grown. Other faces, endings or oxygen contents can give very different values."], "caution": "Some of these results are doubtful; see the notes after them.", "substrate": {"formula": "Zr3GeO8", "space_group": "I-42m", "lattice_lengths_A": [5.009, 5.009, 10.454], "face": "(001)", "cells_in_the_ending": 1, "outer_planes_before_relaxing": "O₂, ZrGe at 0.9 Å, O₂ at 1.9 Å, O₂ at 2.6 Å", "on_the_relaxed_bare_face": "each element's outermost atom lies at a depth of 0.0 Å for O, 0.7 Å for Ge and 0.9 Å for Zr", "hse06_gap_eV": 5.72, "r2scan_rvv10_gap_without_spin_orbit_coupling_eV": 4.58, "spin_orbit_coupling_included": true, "bare_ionisation_energy_eV": 8.66, "bare_electron_affinity_eV": 2.94}, "film": {"formula": "YNi2", "space_group": "Fd-3m", "lattice_lengths_A": [7.101, 7.101, 7.101], "face": "(100)", "cells_in_the_ending": 1, "outer_planes_before_relaxing": "Ni₂, Y at 0.9 Å, Ni₂ at 1.8 Å, Y at 2.7 Å", "on_the_relaxed_bare_face": "each element's outermost atom lies at a depth of 0.0 Å for Ni and 0.3 Å for Y", "note": "The lattice lengths are the unstrained crystal's, and the bare levels the strained film's.", "bare_work_function_eV": 3.99}, "fit": "1 cell of YNi₂(100) on 1 of Zr₃GeO₈(001), with [01-1] along [100], in 25.1 Å² and 69 atoms; the film is strained by −0.2% and −0.2% in the plane and +0.4% along its normal", "values": {"electron_barrier_eV": 1.82, "hole_barrier_eV": 3.9, "work_of_separation_J_per_m2": 2.67, "shortest_distance_across_A": 1.88, "interface_dipole_eV": -0.77}, "standard_errors": {}, "definitions": {"electron_barrier_eV": "The substrate's conduction edge less the Fermi level.", "hole_barrier_eV": "The Fermi level less the substrate's valence edge.", "work_of_separation_J_per_m2": "The energy to part the interface into two relaxed slabs, with the film still strained.", "shortest_distance_across_A": "The shortest distance between an atom of the substrate and one of the film.", "interface_dipole_eV": "How far joining raises the film's levels against the substrate's, from where a common vacuum level puts them."}, "search": ["the learned potential PET-MAD, with D3's dispersion, relaxed 32 placings of 4 pairs of endings, and has a work of separation of 2.86 J/m² for this one", "Zr₃GeO₈ ends, before relaxing and in one cell of its face, in O₂, ZrGe at 0.9 Å, O₂ at 1.9 Å, O₂ at 2.6 Å", "YNi₂ ends, before relaxing and in one cell of its face, in Ni₂, Y at 0.9 Å, Ni₂ at 1.8 Å, Y at 2.7 Å"], "other_endings": ["in the same DFT with Zr₃GeO₈ ending in O₂, Zr₂ at 1.0 Å, O₂ at 1.9 Å, O₂ at 2.6 Å, which ranks 0.42 J/m² behind: electron barrier 1.06 eV, hole barrier 4.65 eV, dipole −0.17 eV and work of separation 2.25 J/m², with a bare ionisation energy of 8.82 eV for Zr₃GeO₈ and Ni–O nearest across (its joined cell's furthest atom, of Y, moved 0.41 Å)", "in the same DFT with YNi₂ ending in Y, Ni₂ at 0.9 Å, Y at 1.8 Å, Ni₂ at 2.7 Å, which ranks 1.17 J/m² behind: electron barrier 0.87 eV, hole barrier 4.85 eV, dipole −0.91 eV and work of separation 1.49 J/m², with a bare work function of 2.90 eV for YNi₂ and Y–O nearest across (its joined cell's furthest atom, of O, moved 0.30 Å)"], "bonding": "shortest distance across 1.88 Å (Ni–O, the film's atom first); contacts within 1.17 times their covalent radii and 0.7 Å of both atoms' shortest: Ni–O 8.0 per nm² at 1.88–1.89 Å, Y–O 8.0 per nm² at 2.21–2.31 Å, Ni–Ge 4.0 per nm² at 2.45 Å", "structure": {"cell_A": [[5.009, 0.0, 0.0], [0.0, 5.009, 0.0], [0.0, 0.0, 48.0]], "symbols": "O O Zr Zr O O O O Zr Ge O O O O Zr Zr O O O O Zr Ge O O O O Zr Zr O O O O Zr Ge O O O O Zr Zr O O O O Zr Ge O O Y Ni Ni Y Ni Ni Y Ni Ni Y Ni Ni Y Ni Ni Y Ni Ni Y Ni Ni", "substrate_atoms": 48, "positions_from_the_learned_potential_A": [[1.16, 1.18, 7.33], [3.84, 3.85, 7.33], [5.0, 2.51, 8.29], [2.5, 0.01, 8.29], [3.5, 1.51, 9.18], [1.5, 3.51, 9.18], [1.07, 1.08, 10.01], [3.94, 3.93, 10.01], [2.5, 2.51, 10.89], [5.01, 0.0, 10.92], [1.08, 3.93, 11.83], [3.93, 1.08, 11.83], [3.49, 3.49, 12.57], [1.52, 1.52, 12.57], [2.5, 0.0, 13.52], [0.0, 2.5, 13.52], [0.99, 4.02, 14.48], [4.02, 0.99, 14.48], [3.57, 3.57, 15.2], [1.44, 1.44, 15.2], [0.0, 0.0, 16.14], [2.5, 2.5, 16.14], [3.57, 1.44, 17.07], [1.44, 3.57, 17.07], [0.99, 0.99, 17.8], [4.02, 4.02, 17.8], [0.0, 2.5, 18.75], [2.5, 0.0, 18.75], [3.49, 1.52, 19.7], [1.52, 3.49, 19.7], [1.07, 1.07, 20.43], [3.94, 3.94, 20.43], [2.5, 2.5, 21.37], [0.0, 0.0, 21.37], [1.05, 3.91, 22.29], [3.97, 1.07, 22.34], [3.44, 3.5, 23.09], [1.53, 1.5, 23.03], [2.44, 4.98, 24.02], [0.02, 2.49, 23.9], [0.66, 4.24, 24.78], [3.7, 1.32, 24.95], [3.04, 4.04, 25.99], [1.13, 1.74, 25.81], [4.77, 0.23, 26.35], [2.08, 2.8, 27.05], [4.32, 0.9, 28.23], [0.65, 3.81, 27.56], [1.91, 1.68, 40.67], [0.64, 4.19, 39.62], [3.18, 4.19, 39.62], [4.42, 1.69, 38.77], [1.91, 0.46, 37.98], [1.91, 2.92, 37.98], [4.42, 4.19, 37.02], [3.16, 1.69, 36.17], [0.66, 1.69, 36.17], [1.91, 4.19, 35.28], [4.42, 2.94, 34.39], [4.42, 0.43, 34.39], [1.91, 1.69, 33.48], [0.64, 4.19, 32.64], [3.18, 4.18, 32.63], [4.4, 1.66, 31.68], [1.95, 0.43, 30.95], [1.9, 2.96, 30.92], [4.53, 4.12, 29.49], [2.94, 1.79, 29.09], [0.65, 1.65, 29.32]], "relaxed_positions_A": [[1.16, 1.18, 7.33], [3.84, 3.85, 7.33], [5.0, 2.51, 8.29], [2.5, 0.01, 8.29], [3.5, 1.51, 9.18], [1.5, 3.51, 9.18], [1.07, 1.08, 10.01], [3.94, 3.93, 10.01], [2.5, 2.51, 10.89], [5.01, 0.0, 10.92], [1.08, 3.93, 11.83], [3.93, 1.08, 11.83], [3.49, 3.49, 12.57], [1.52, 1.52, 12.57], [2.5, 0.0, 13.52], [0.0, 2.5, 13.52], [0.99, 4.02, 14.48], [4.02, 0.99, 14.48], [3.57, 3.57, 15.2], [1.44, 1.44, 15.2], [0.0, 0.0, 16.14], [2.5, 2.5, 16.14], [3.57, 1.44, 17.07], [1.44, 3.57, 17.07], [0.99, 0.99, 17.8], [4.02, 4.02, 17.8], [0.0, 2.5, 18.75], [2.5, 0.0, 18.75], [3.49, 1.52, 19.7], [1.52, 3.49, 19.7], [1.07, 1.07, 20.43], [3.94, 3.94, 20.43], [2.5, 2.5, 21.37], [0.0, 0.0, 21.37], [1.04, 3.9, 22.26], [3.97, 1.08, 22.31], [3.43, 3.5, 23.09], [1.52, 1.49, 23.01], [2.43, 4.98, 24.03], [0.01, 2.48, 23.91], [0.66, 4.22, 24.76], [3.71, 1.29, 24.92], [3.01, 4.05, 25.97], [1.13, 1.7, 25.77], [4.76, 0.2, 26.37], [2.09, 2.77, 27.05], [4.39, 0.92, 28.21], [0.61, 3.74, 27.54], [1.93, 1.74, 40.7], [0.66, 4.24, 39.65], [3.2, 4.24, 39.65], [4.44, 1.74, 38.8], [1.93, 0.51, 38.01], [1.93, 2.97, 38.01], [4.44, 4.24, 37.06], [3.18, 1.74, 36.2], [0.68, 1.74, 36.2], [1.93, 4.24, 35.31], [4.44, 2.99, 34.42], [4.44, 0.48, 34.42], [1.93, 1.74, 33.53], [0.68, 4.24, 32.64], [3.19, 4.22, 32.65], [4.43, 1.71, 31.71], [1.98, 0.48, 30.97], [1.94, 3.0, 30.93], [4.57, 4.18, 29.54], [2.98, 1.78, 29.11], [0.68, 1.71, 29.32]], "largest_force_eV_per_A": 0.064}, "notes_on_the_results": {"warnings": ["The crystals have begun to react or mix, and the values include that. These atoms have lost at least half of their shortest bonds to their own crystal, and are bonded to the other: 1 O of Zr₃GeO₈ (from Ge to Ni)."]}, "run_times": ["structure search with the learned potential PET-MAD and D3 (69 atoms): 123 s on 16 vCPUs (Intel Xeon).", "r²SCAN+rVV10 potentials and edges of a bulk crystal in our DFT code (12 atoms): 9 s on 16 vCPUs (Intel Xeon).", "HSE06 band edges of a bulk crystal in our DFT code (12 atoms): 13 s on 16 vCPUs (AMD EPYC).", "r²SCAN+rVV10 relaxation of a slab in our DFT code, 7 runs (21 to 69 atoms): 33 to 414 s each on 16 vCPUs (AMD EPYC, Intel Xeon).", "r²SCAN+rVV10 single point of a slab in our DFT code, 7 runs (21 to 69 atoms): 30 to 267 s each on 16 vCPUs (AMD EPYC, Intel Xeon)."]}